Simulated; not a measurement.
{"formula": "SrZrPd6", "space_group": "P4/mmm", "property": "orbital make-up of the electronic states", "method": {"name": "r²SCAN, with Löwdin's projections of the states", "program": "our DFT code", "known_error": "In our tests on 61 crystals, our DFT code and VASP agreed within 0.05 eV on a centre and 1 point on a share nine times in ten, but another choice of orbitals often changes a share by 10 to 60% of itself, and typically moves a centre by 0.1 eV, or by 0.3 for an early metal's d and 0.7 for a metal's p."}, "notes": ["Our DFT code projects the states on free atoms' orbitals, made orthogonal by Löwdin's method, and our own script averages over energy, so counts and shares are approximate.", "A shell's centre is the mean energy of the middle 80% of its filled states, over all its element's atoms, and its marks are the means around their 10% and 90% points. Its count includes its share of the bonds, so a formally empty shell has one too.", "Energies are from the Fermi level, and states are counted down to −12 eV, or −17 for Zr 4d. A shell may have gaps between its marks, so its centre is a mean and needn't be a level. Weight in a distant band can pull a mark far out, and the centre too.", "Densities of states are of both spins, and are converged to about 5%, except beside narrow peaks and in dips. Those at the Fermi level are averaged over about 0.1 eV, so beside a steep edge they take in its tail.", "The rest of the states lies in shells that aren't named, such as most elements' outer s, or in no orbital, as between the atoms. Most metals' empty p shells aren't projected on, so their neighbours' counts and shares take in part of that weight.", "The empty d shell of Sr is projected on for the shares, and not for the counts.", "The d shell of Sr is wide enough to take in part of the neighbours' states, so its weight at the Fermi level can be too high."], "structure": {"cell": {"a": 4.1, "c": 8.222}, "sites": [["Sr", "1a", 0, 0, 0], ["Zr", "1b", 0, 0, 0.5], ["Pd", "1c", 0.5, 0.5, 0], ["Pd", "1d", 0.5, 0.5, 0.5], ["Pd", "4i", 0, 0.5, 0.2709]], "relaxed_in": "r²SCAN", "starting_structure": "a guess, made by putting other elements into a known structure and scaling its cell"}, "values": {"filled_shells": {"Zr 4d": {"electrons_per_atom": 2.7, "centre_eV": -3.1, "lower_mark_eV": -4.7, "upper_mark_eV": -0.7}, "Pd 4d": {"electrons_per_atom": 9.4, "centre_eV": -2.59, "lower_mark_eV": -4.2, "upper_mark_eV": -1.0}}, "states_at_the_fermi_level_per_eV_per_atom": 0.28, "mean_states_per_eV_per_atom_in_ranges_from_the_fermi_level": {"−1.5 to 0 eV": 1.02, "−0.3 to 0 eV": 0.5, "0 to 0.3 eV": 0.25, "0 to 1.5 eV": 0.15}, "shares_at_the_fermi_level_percent": {"Pd 4d": 30, "Zr 4d": 19, "Sr 4d": 14, "the rest": 38}, "states_at_the_fermi_level_per_eV_per_atom_of_its_element": {"Sr 4d": 0.3, "Zr 4d": 0.43, "Pd 4d": 0.11}}, "ground_state": {"method": "r²SCAN", "program": "our DFT code", "energy_above_hull_meV_per_atom": 55, "magnetic_order": "none"}, "notes_on_the_results": {"notes": ["Within 1.5 eV of the Fermi level the density of states, per eV and atom and averaged over about 0.1 eV, is highest (1.94) at the lower end of that range. Within 1.5 eV of the Fermi level it is lowest (0.066) at +1.35 eV."]}, "run_times": {"this_property": ["Our DFT code, r²SCAN single point with density of states, 2 runs (8 atoms, 405 k-points, 2,048-point k-mesh for the density of states): 14 to 16 s each on 16 vCPUs (AMD EPYC).", "Of these, the runs added for the analysis of the shells (methods run: r²SCAN) used 3.7 vCPU-minutes.", "Of these, the runs added for the analysis of the Fermi level (methods run: r²SCAN) used 4.3 vCPU-minutes.", "A calculation may also rest on runs that weren't added for it."]}}